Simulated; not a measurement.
{"series": "Core-level shifts of the host's atoms around a guest on a site of Se in bulk 2H-WSe₂", "what_changes": "the guest and the charge, and with them at times the shape or the kind of site", "about": "These values are gathered from the members' own records, and the series may have further members that aren't given here. A pair of members is compared in the methods that have both. The methods disagree on it if two put it in opposite orders, each by more than any stated margin, and it's otherwise too close to tell if one is within that margin. Signs are counted likewise. A percentage is null where the mean size is within the margin. Agreement between methods doesn't show that they're right.", "quantities": [{"quantity": "the W 4f shift of the defect's own W, or else of the one whose bonds it changes most, or if our count of bonds finds none, of the one within 5.5 Å that has the largest initial-state shift, against its own site in the perfect crystal (or, if it's on none, the mean of the sites), in eV", "methods_and_checks": ["Each is a ΔSCF shift in VASP, with a whole core hole, on r²SCAN's structure in a cell of 120 sites, and is positive for a higher binding energy. A small v is a vacancy. This method missed its lab check: r²SCAN's shifts of hosts' atoms were a mean 56% off those measured for the same bonds at surfaces, at interfaces and in films, mostly too large at charged defects and too small at neutral ones, and its shifts of guests were 89% off. That of Si–H in silicon had the wrong sign, and no metal's line was checked."], "members": [{"member": "Cl_Se(+1)", "note": "The W is on or near a site of its own, 2.5 Å from the nearest part of the defect, and has 1 Cl at 2.47 Å and 5 Se at 2.51 to 2.53 Å.", "r²SCAN": 0.64, "HSE06": 0.66, "PBEsol": 0.61}, {"member": "N_Se(-1)", "note": "The W is on or near a site of its own, 2.0 Å from the nearest part of the defect, and has 1 N at 2.02 Å and 5 Se at 2.54 to 2.55 Å.", "r²SCAN": -0.28, "HSE06": -0.27, "PBEsol": -0.28}, {"member": "O_Se(0)", "note": "The W is on or near a site of its own, 2.1 Å from the nearest part of the defect, and has 1 O at 2.08 Å and 5 Se at 2.52 to 2.54 Å.", "r²SCAN": 0.29, "HSE06": 0.3, "PBEsol": 0.27}, {"member": "P_Se(-1)", "note": "The W is on or near a site of its own, 2.4 Å from the nearest part of the defect, and has 1 P at 2.44 Å and 5 Se at 2.52 to 2.54 Å.", "r²SCAN": -0.59, "HSE06": -0.61, "PBEsol": -0.57}], "agreement": {"margin": 0.1, "all methods": {"on_each_member's_sign": {"agree": 4, "disagree": 0}, "on_each_pair's_order": {"agree": 6, "disagree": 0}}, "HSE06 against r²SCAN": {"on_each_member's_sign": {"agree": 4, "disagree": 0}, "on_each_pair's_order": {"agree": 6, "disagree": 0}, "mean_difference": 0.005, "mean_absolute_difference_as_percent_of_the_mean_size": 3.3, "mean_absolute_difference_in_changes_between_members_as_percent_of_their_mean_size": 2.8}, "PBEsol against r²SCAN": {"on_each_member's_sign": {"agree": 4, "disagree": 0}, "on_each_pair's_order": {"agree": 6, "disagree": 0}, "mean_difference": -0.0075, "mean_absolute_difference_as_percent_of_the_mean_size": 3.9, "mean_absolute_difference_in_changes_between_members_as_percent_of_their_mean_size": 4.0}}}, {"quantity": "the Se 3d shift of any Se that is bonded to H, or else of the defect's own Se, or else of the one whose bonds it changes most, or if our count of bonds finds none, of the one within 5.5 Å that has the largest initial-state shift, against its own site in the perfect crystal (or, if it's on none, the mean of the sites), in eV", "methods_and_checks": ["Each is a ΔSCF shift in VASP, with a whole core hole, on r²SCAN's structure in a cell of 120 sites, and is positive for a higher binding energy. A small v is a vacancy. This method missed its lab check: r²SCAN's shifts of hosts' atoms were a mean 56% off those measured for the same bonds at surfaces, at interfaces and in films, mostly too large at charged defects and too small at neutral ones, and its shifts of guests were 89% off. That of Si–H in silicon had the wrong sign, and no metal's line was checked."], "members": [{"member": "Cl_Se(+1)", "note": "The Se is on or near a site of its own, 3.2 Å from the nearest part of the defect, and has 3 W at 2.53 Å and 1 Cl at 3.24 Å. It was chosen for its initial-state shift.", "r²SCAN": 0.46, "HSE06": 0.47, "PBEsol": 0.44}, {"member": "N_Se(-1)", "note": "The Se is on or near a site of its own, 2.9 Å from the nearest part of the defect, and has 3 W at 2.54 Å and 1 N at 2.85 Å. It was chosen for its initial-state shift.", "r²SCAN": -0.55, "HSE06": -0.55, "PBEsol": -0.52}, {"member": "O_Se(0)", "note": "The Se is on or near a site of its own, 4.2 Å from the nearest part of the defect, and has 3 W at 2.52 to 2.53 Å. It was chosen for its initial-state shift.", "r²SCAN": 0.07, "HSE06": 0.07, "PBEsol": 0.06}, {"member": "P_Se(-1)", "note": "The Se is on or near a site of its own, 3.3 Å from the nearest part of the defect, and has 3 W at 2.52 Å. It was chosen for its initial-state shift.", "r²SCAN": -0.44, "HSE06": -0.45, "PBEsol": -0.42}], "agreement": {"margin": 0.1, "all methods": {"on_each_member's_sign": {"agree": 3, "disagree": 0, "too_close_to_tell": 1}, "on_each_pair's_order": {"agree": 5, "disagree": 0, "too_close_to_tell": 1}}, "HSE06 against r²SCAN": {"on_each_member's_sign": {"agree": 3, "disagree": 0, "too_close_to_tell": 1}, "on_each_pair's_order": {"agree": 5, "disagree": 0, "too_close_to_tell": 1}, "mean_difference": 0.0, "mean_absolute_difference_as_percent_of_the_mean_size": 1.3, "mean_absolute_difference_in_changes_between_members_as_percent_of_their_mean_size": 1.7}, "PBEsol against r²SCAN": {"on_each_member's_sign": {"agree": 3, "disagree": 0, "too_close_to_tell": 1}, "on_each_pair's_order": {"agree": 5, "disagree": 0, "too_close_to_tell": 1}, "mean_difference": 0.005, "mean_absolute_difference_as_percent_of_the_mean_size": 5.3, "mean_absolute_difference_in_changes_between_members_as_percent_of_their_mean_size": 5.1}}}]}